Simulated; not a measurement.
{"formula": "Ta10Nb", "space_group": "C2/m", "property": "plasma frequency and Fermi velocity", "method": {"name": "r²SCAN", "program": "The DFT code and BoltzTraP2 26.3.1", "known_error": "In our tests on 28 metals, its plasma frequencies missed the measured ones by 13% in the median and were mostly too high, most of all in the magnets Fe and FeSn, at 1.7 and 2.6 times the measured."}, "notes": ["The sums over the Fermi surface are at 300 K, without spin–orbit coupling. The plasma frequency is Drude's, unscreened. All electrons are taken to have one mean free path λ, which isn't calculated. Correlations that make electrons heavier are left out."], "caution": "Some of these results are doubtful; see the notes after them.", "values": {"plasma_frequency_eV": 7.41, "rms_fermi_velocity_1e5_m_per_s": 5.53, "resistivity_times_mean_free_path_1e-16_ohm_m2": 5.2, "lowest_plasma_frequency_eV": 6.83, "highest_plasma_frequency_eV": 8.13, "resistivity_times_mean_free_path_along_best_axis_1e-16_ohm_m2": 4.22, "resistivity_times_mean_free_path_along_worst_axis_1e-16_ohm_m2": 6.16}, "structure": {"cell": {"a": 16.858, "b": 3.302, "c": 7.391, "beta": 105.22}, "sites": [["Ta", "4i", 0.0911, 0, 0.4581], ["Ta", "4i", 0.1824, 0, 0.9083], ["Ta", "4i", 0.2719, 0, 0.3632], ["Ta", "4i", 0.3643, 0, 0.8185], ["Ta", "4i", 0.455, 0, 0.2708], ["Nb", "2a", 0, 0, 0]], "relaxed_in": "r²SCAN", "starting_structure": "a guess, made by putting other elements into another crystal's structure, and relaxing or resizing it with learned potentials"}, "ground_state": {"method": "r²SCAN", "program": "dft", "energy_above_hull_meV_per_atom": 9, "magnetic_order": "none"}, "notes_on_the_results": {"notes": ["The plasma frequency is 8.13 eV along b, 7.20 at 9° from the normal to the ab plane and 6.83 at 9° from a, with a root mean square of 7.41.", "The resistivity times λ is 4.22 × 10⁻¹⁶ Ω m² along b, 5.64 at 3° from the normal to the ab plane and 6.16 at 3° from a, with a harmonic mean of 5.20.", "These figures aren't quite converged: between the two densest k-meshes that were used, the lowest, the middle and the highest plasma frequency differ by 0.47, 0.38 and 0.13 eV, and their root mean square by 4%.", "A check of the slopes at some points suggests that the interpolation makes the plasma frequency about 3% too low."]}, "run_times": {"this_property": ["r²SCAN single point with band energies, 15 runs (11 atoms, 240 k-points): from 11 s (bands at 352 k-points) to 37 s (bands at 1,134 k-points) on 16 vCPUs, summing to 6.1 min.", "BoltzTraP2, band interpolation and Boltzmann transport, 4 runs (11 atoms): from 9 s (15 bands, 112 irreducible k-points) to 41 s (16 bands, 2,269 irreducible k-points) on 4 vCPUs (AMD EPYC), summing to 76 s.", "BoltzTraP2, band interpolation and Boltzmann transport (11 atoms, 16 bands, 7,192 irreducible k-points): 2.6 min on 32 vCPUs (AMD EPYC).", "Together these used 3.1 vCPU-hours."]}}